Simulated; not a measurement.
{"property": "how strain changes a point defect's energies", "host": "zinc-blende BN", "formula": "BN", "defect": "S on a site of N paired with an interstitial H", "symbol": "S_N–H_i", "method": "Plane-wave PAW DFT, in a supercell of 256 sites with one k-point away from Γ, Gaussian smearing of 0.01 eV and no symmetry, at 0 K and without vibrations, dispersion or spin–orbit coupling. Each charge starts from its own lowest site, structure and spin, which a search of many sites, rebonded shapes and random moves had found in r²SCAN and HSE06, without strain and with an older build. HSE06 relaxed the atoms to 0.005 eV/Å without strain, and to 0.01 at each strain of the series. DD-r²SCAN and r²SCAN each moved the atoms again, without strain. Each method has its own lattice and elastic constants, and its cutoff's middle is 510 eV in HSE06, 570 eV in DD-r²SCAN and 570 eV in r²SCAN. DD-r²SCAN is a dielectric-dependent global hybrid on r²SCAN, whose 22.4% of exact exchange is the inverse of r²SCAN's optical permittivity. G₀W₀ gives only the slope of the host's gap, on r²SCAN's orbitals and lattice and among 6×6×6 k-points. Each relaxed cell was searched for lower electronic states. A strained one starts from the unstrained structure and magnetic order, so another form may come lower under strain. Dipoles come from the stress less the perfect supercell's, averaged over the defect's own symmetry.", "known_error": "Against measurements, and as a share of their mean size, HSE06 missed the volumes of 12 dopants in Si, Ge, GaAs and diamond by 20% on average, the pressure shifts of 16 levels in Si, Ge, GaAs and InP by 19%, and the traceless dipoles of 6 defects in Si and diamond by 26%, with every clear sign right. Most of those levels' shifts are largely the band's own. No other host was checked, and so no oxide or nitride.", "definitions": "Strain and stress are positive in tension. The conventional cell's a lies along x and its b in the plane of x and y, and tensors are listed as xx, yy, zz, yz, xz and xy. The elastic dipole is minus the formation energy's slope in the strain, with the atoms' chemical potentials fixed. The relaxation volume is that energy's slope in the pressure, where 1 Å³ is 6.24 meV/GPa. It's the crystal's change of volume at a fixed number of sites. An atom's listed neighbours are only its nearest, and may leave out bonds that are over about a tenth longer. Under biaxial strain the crystal is a film on the named plane with a free face, and under uniaxial stress a bar along the named direction with free sides, both by linear elasticity. Slopes are for the printed orientation under each equivalent plane or direction. The series takes at each sign the one that lowers the energy most, as if the defect could turn.", "notes": ["By the search it can also take the charge +2, at which it wasn't strained."], "host_crystal": {"space_group": "F-43m", "a_b_c_Å": {"HSE06": [3.596, 3.596, 3.596], "DD-r²SCAN": [3.592, 3.592, 3.592], "r²SCAN": [3.61, 3.61, 3.61]}, "volume_per_atom_Å3": {"HSE06": 5.81, "DD-r²SCAN": 5.79, "r²SCAN": 5.88}, "bulk_modulus_GPa": {"HSE06": 404, "DD-r²SCAN": 411, "r²SCAN": 390}, "elastic_constants_in_HSE06_GPa": {"C11": 841, "C12": 186, "C44": 482}, "band_gap_eV": {"HSE06": 5.8, "DD-r²SCAN": 6.7, "r²SCAN": 5.0}, "gap_under_pressure_meV_per_GPa": {"HSE06": 3.3, "DD-r²SCAN": 3.8, "r²SCAN": 3.3, "G₀W₀": 5.0}}, "states": [{"charge": 0, "net_spin_μB": 0, "structure_in_HSE06": {"point_group_within_0.04_Å": "3m", "in_words": "One S has 3 B at 1.77 Å and 1 B at 2.01 Å, and lies on a site of N, which in the perfect crystal has 4 neighbours at a mean 1.56 Å. One H lies between the sites, with 1 B at 1.13 Å. The host's other largest moves are B by 0.50 Å.", "nearest_atoms_Å": ["S -0.91 0.91 0.91", "H 0.91 -0.91 -0.91", "B 0.25 -0.25 -0.25", "B -1.95 1.95 -0.08", "B -1.95 -0.08 1.95", "B 0.08 1.95 1.95"]}, "Bader_charges_and_volumes_in_HSE06": "S -1.35 e and 13.7 Å³; H -0.68 e and 2.6 Å³; the perfect host's B +2.24 e and 1.5 Å³; the perfect host's N -2.24 e and 10.1 Å³", "elastic_dipole_eV": {"HSE06": [32.3, 32.3, 32.3, 0.3, -0.3, -0.3], "DD-r²SCAN": [33.1, 33.1, 33.1, 0.2, -0.2, -0.2], "r²SCAN": [32.0, 32.0, 32.0, 0.1, -0.1, -0.1]}, "relaxation_volume_Å3": {"HSE06": 12.8, "DD-r²SCAN": 12.9, "r²SCAN": 13.1}, "slopes_of_the_formation_energy": {"meV_per_%_of_biaxial_strain": {"(0 0 1), (0 1 0), (1 0 0)": {"HSE06": -503, "DD-r²SCAN": -519, "r²SCAN": -504}}, "meV_per_%_of_strain_under_uniaxial_stress": {"[1 1 0], [0 1 -1], [1 0 1]": {"HSE06": -251, "DD-r²SCAN": -260, "r²SCAN": -253}, "[1 -1 0], [1 0 -1], [0 1 1]": {"HSE06": -257, "DD-r²SCAN": -264, "r²SCAN": -254}}}}], "agreement_of_the_methods": "Each of the defect's volumes and slopes has 3 methods. Of the 4 that aren't close to zero, they agree on every sign, and their range is a median 3% of the largest size.", "series_in_HSE06": {"hydrostatic_pressure": {"volume_change_%": [-1.5, 0.0, 1.5], "pressure_GPa": [6.24, 0.0, -5.89], "band_gap_eV": [5.824, 5.805, 5.784], "charge_0": {"change_in_formation_energy_meV": [490, 0, -479], "mean_distance_from_S_to_its_3_nearest_B_Å": [1.764, 1.772, 1.779], "mean_distance_from_H_to_its_1_nearest_B_Å": [1.13, 1.132, 1.134]}}, "biaxial_strain_on_(0 0 1)_unless_another_is_named": {"strain_%": [-2.0, -1.0, 0.0, 1.0, 2.0], "stress_GPa": [-20.32, -9.8, 0.0, 9.12, 17.6], "volume_change_per_unit_strain": 1.56, "band_gap_eV": [5.566, 5.687, 5.805, 5.522, 5.257], "charge_0": {"change_in_formation_energy_meV": [1036, 510, 0, -496, -980], "mean_distance_from_S_to_its_3_nearest_B_Å": [1.756, 1.764, 1.772, 1.78, 1.788], "mean_distance_from_H_to_its_1_nearest_B_Å": [1.128, 1.13, 1.132, 1.134, 1.136]}}, "uniaxial_stress_along_[1 1 0]_unless_another_is_named": {"strain_%": [-1.0, 0.0, 1.0], "stress_GPa": [-9.84, 0.0, 9.25], "volume_change_per_unit_strain": 0.79, "band_gap_eV": [5.718, 5.805, 5.655], "charge_0": {"direction": ["[1 1 0]", null, "[1 -1 0]"], "change_in_formation_energy_meV": [252, 0, -257], "mean_distance_from_S_to_its_3_nearest_B_Å": [1.766, 1.772, 1.774], "mean_distance_from_H_to_its_1_nearest_B_Å": [1.131, 1.132, 1.133]}}}, "run_times": ["HSE06 relaxation and search for lower states of the perfect supercell, in the DFT code (256 atoms): 29 s on one H200.", "HSE06 relaxation and search for lower states, in the DFT code (257 atoms): 39 s on one H100.", "HSE06 relaxations and searches for lower states under strain of the perfect supercell, in the DFT code (256 atoms): 44 s on one H100.", "HSE06 relaxations and searches for lower states under strain of the perfect supercell, in the DFT code, 3 runs (256 atoms): 42 to 103 s each on one H200.", "HSE06 relaxations and searches for lower states under strain, in the DFT code (257 atoms): 197 s on one H100.", "DD-r²SCAN relaxation and search for lower states of the perfect supercell, in the DFT code (256 atoms): 29 s on one H200.", "DD-r²SCAN relaxation and search for lower states, in the DFT code (257 atoms): 40 s on one H100.", "r²SCAN relaxation and search for lower states of the perfect supercell, in the DFT code (256 atoms): 100 s on 8 vCPUs (AMD EPYC).", "r²SCAN relaxation and search for lower states, in the DFT code (257 atoms): 264 s on 8 vCPUs (Intel Xeon 6975P-C)."]}